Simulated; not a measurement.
{"material": "Pm-3m LaSn₃(110) on R-3 MgPdF₆(01-12)", "family": "metals on semiconductors and insulators", "design": {"substrate": "MgPdF6", "film": "LaSn3", "fit": 1}, "method": "Our DFT code. r²SCAN+rVV10 with PAW at 480 eV and a dipole correction, on two stoichiometric slabs that meet at one interface, in vacuum. A metal's slab is about 12 Å thick, and another's about 18 to 22 Å, or less in the densest crystals. The learned potential PET-MAD, with D3, thins the strained film, relaxes each slab's far face, and searches the placings of a few stored endings. It moves a magnetic metal, and some other magnets, only as a whole, and those thin as a usual metal does. For up to three pairs of endings, DFT then relaxes up to 6 Å on each side of the interface, with the rest of the film rigid, and the same atoms of each slab alone. The values are those of the pair with the highest work of separation less the cost of its two cuts, which is the potential's less what the bare slabs gain in DFT. Band edges are the unstrained bulk crystals' in HSE06, plus spin–orbit shifts from r²SCAN in VASP where an element is as heavy as Cu (in a magnet, only with Se, Br, Te or I). They are lined up by the atoms' potentials in each slab's middle, and followed to the interface along any field there. Where a metal's carriers enter r²SCAN's own bands, they are read just behind the relaxed atoms. The crystals were relaxed once beforehand in VASP's r²SCAN+rVV10, and PET-MAD ranked their faces.", "check_against_measurements": {"summary": "The barriers were compared with published measurements on 249 pairs, whatever face was measured and with a pair's two barriers related by its measured gap, and were 0.45 eV off for electrons and 0.53 for holes (root mean square), with the largest misses on wide gaps. Their differences between two substrates under one metal beat predicting none, though for electrons only narrowly without the gaps of over 5 eV, but those between two metals on one substrate didn't: they were 0.44 eV off against 0.38, though 70% of those measured at 0.2 eV or more had the right sign. The works were compared with those of 62 pairs, mostly from liquid drops on ceramics or glass and then raised by 28% (the median by which the solid metals' calculated surface energies exceed their liquids' measured surface tensions), and were 0.76 J/m² too high on average, most of all on nitrides, SiC and diamond, and their differences were worse than predicting none (1.04 against 0.54 J/m²). The dipole is unchecked. Where two metals' barriers were calculated to differ by 0.65 eV or more, the measured difference was typically a third of that, so a ranking of metals is the calculation's, and may not hold in real contacts. The 25 electron barriers that were calculated at 0.6 eV or less, with 1.5 eV or more for holes, were 0.5 eV too low on average. About a fifth of the library was added after this comparison: most of its magnets, ordered alloys and semimetals, every crystal of over 24 atoms, and those with Pr, Nd or a noble gas. Eleven electron barriers with those metals, seven of them Cr's, were then 0.77 eV off, or 0.43 without Cr on BN, which was 2.2 eV too low. Three more were stopped unfinished.", "properties": {"electron barrier": {"bar": "missed, with an error in a change of substrate of 0.63 eV, against a bar of 0.40 and 1.31 for predicting no change", "least_change_taken_as_resolved": "0.65 eV"}, "hole barrier": {"bar": "missed, with an error in a change of substrate of 0.80 eV, against a bar of 0.40 and 1.71 for predicting no change", "least_change_taken_as_resolved": "0.8 eV"}}, "failed": {"a barrier's change between two metals on one substrate": "an error of 0.44 eV, against a bar of 0.40 and 0.38 for predicting no change", "work of separation": "an error in a change of 1.04 J/m², against a bar of 0.45 and 0.54 for predicting no change"}}, "known_limit": "Against measurements of liquid metals on crystals with a gap, this method's works of separation did worse than predicting no change. They are those of ideal, clean faces, and can be many times the measured ones, above all on diamond, SiC and nitrides. Our DFT code often warns that a k-mesh, which is shifted off Γ, lacks the crystal's symmetry. For 107 bulk crystals with that warning, the HSE06 gaps were within 0.1 eV of VASP's. Its effect on the slabs is untested.", "no_result": "In the learned potential PET-MAD the two crystals' atoms mix at once, so the search found no abrupt interface.", "run_times": ["HSE06 band edges of a bulk crystal in our DFT code (8 atoms): 21 s on 16 vCPUs (Intel Xeon).", "r²SCAN+rVV10 potentials and edges of a bulk crystal in our DFT code (8 atoms): 14 s on 16 vCPUs (Intel Xeon)."]}